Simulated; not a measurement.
{"series": "Paramagnetic pairs with Ga on a site of Al in α-Al₂O₃, at the charge +3", "what_changes": "its partner (a small v is a vacancy)", "about": "These values are gathered from the members' own records, and the series may have further members that aren't given here. A pair of members is compared in the methods that have both. The methods disagree on it if two put it in opposite orders, each by more than any stated margin, and it's otherwise too close to tell if one is within that margin. Signs are counted likewise. A percentage is null where the mean size is within the margin. Agreement between methods doesn't show that they're right.", "quantities": [{"quantity": "the principal hyperfine coupling of ²⁷Al, for the shell and along the axis where it's largest in HSE06, in MHz", "methods_and_checks": ["These are calculated by DFT in VASP, in HSE06, a dielectric-dependent PBE0, r²SCAN and PBEsol, all at HSE06's static structure, with no spin–orbit coupling. Even in the hybrids, a small isotropic part can be off by tens of per cent or more for that reason, as each record's tests on radicals show. Each cell has one k-point. For the same spin density a coupling goes as 1/S. Against measured couplings, HSE06's median error in size was 7% for nuclei other than transition-metal guests' own, which passed our check, and 39% for those, which missed it: d³ and d⁵ ions were too small, and the d⁷ and d⁸ ions of Co, Ni and Cu too large."], "members": [{"member": "C_Al, S = 1", "HSE06": -15.7, "DD-PBE0": -16.5, "r²SCAN": -13.7, "PBEsol": -11.2}, {"member": "C_O, S = 1/2", "HSE06": 40.0, "DD-PBE0": 39.7, "r²SCAN": 37.6, "PBEsol": 44.7}, {"member": "Cu_i, S = 1", "note": "the PAW file's error in its metal's a is large", "HSE06": -6.54, "DD-PBE0": -6.91, "r²SCAN": -5.47, "PBEsol": -5.4}], "agreement": {"margin": 1.0, "all methods": {"on_each_member's_sign": {"agree": 3, "disagree": 0}, "on_each_pair's_order": {"agree": 3, "disagree": 0}}, "DD-PBE0 against HSE06": {"on_each_member's_sign": {"agree": 3, "disagree": 0}, "on_each_pair's_order": {"agree": 3, "disagree": 0}, "mean_difference": -0.49, "mean_absolute_difference_as_percent_of_the_mean_size": 2.4, "mean_absolute_difference_in_changes_between_members_as_percent_of_their_mean_size": 0.9}, "r²SCAN against HSE06": {"on_each_member's_sign": {"agree": 3, "disagree": 0}, "on_each_pair's_order": {"agree": 3, "disagree": 0}, "mean_difference": 0.223, "mean_absolute_difference_as_percent_of_the_mean_size": 8.8, "mean_absolute_difference_in_changes_between_members_as_percent_of_their_mean_size": 7.9}, "PBEsol against HSE06": {"on_each_member's_sign": {"agree": 3, "disagree": 0}, "on_each_pair's_order": {"agree": 3, "disagree": 0}, "mean_difference": 3.45, "mean_absolute_difference_as_percent_of_the_mean_size": 16.6, "mean_absolute_difference_in_changes_between_members_as_percent_of_their_mean_size": 6.4}}}, {"quantity": "the principal hyperfine coupling of ¹⁷O, for the shell and along the axis where it's largest in HSE06, in MHz", "methods_and_checks": ["These are calculated by DFT in VASP, in HSE06, a dielectric-dependent PBE0, r²SCAN and PBEsol, all at HSE06's static structure, with no spin–orbit coupling. Even in the hybrids, a small isotropic part can be off by tens of per cent or more for that reason, as each record's tests on radicals show. Each cell has one k-point. For the same spin density a coupling goes as 1/S. Against measured couplings, HSE06's median error in size was 7% for nuclei other than transition-metal guests' own, which passed our check, and 39% for those, which missed it: d³ and d⁵ ions were too small, and the d⁷ and d⁸ ions of Co, Ni and Cu too large."], "members": [{"member": "C_Al, S = 1", "HSE06": -145.0, "DD-PBE0": -155.0, "r²SCAN": -151.0, "PBEsol": -98.2}, {"member": "C_O, S = 1/2", "HSE06": -40.4, "DD-PBE0": -41.7, "r²SCAN": -46.6, "PBEsol": -33.7}, {"member": "Cu_i, S = 1", "note": "the PAW file's error in its metal's a is large", "HSE06": -49.4, "DD-PBE0": -50.4, "r²SCAN": -52.6, "PBEsol": -44.5}], "agreement": {"margin": 1.0, "all methods": {"on_each_member's_sign": {"agree": 3, "disagree": 0}, "on_each_pair's_order": {"agree": 3, "disagree": 0}}, "DD-PBE0 against HSE06": {"on_each_member's_sign": {"agree": 3, "disagree": 0}, "on_each_pair's_order": {"agree": 3, "disagree": 0}, "mean_difference": -4.1, "mean_absolute_difference_as_percent_of_the_mean_size": 5.2, "mean_absolute_difference_in_changes_between_members_as_percent_of_their_mean_size": 8.6}, "r²SCAN against HSE06": {"on_each_member's_sign": {"agree": 3, "disagree": 0}, "on_each_pair's_order": {"agree": 3, "disagree": 0}, "mean_difference": -5.13, "mean_absolute_difference_as_percent_of_the_mean_size": 6.6, "mean_absolute_difference_in_changes_between_members_as_percent_of_their_mean_size": 2.9}, "PBEsol against HSE06": {"on_each_member's_sign": {"agree": 3, "disagree": 0}, "on_each_pair's_order": {"agree": 3, "disagree": 0}, "mean_difference": 19.5, "mean_absolute_difference_as_percent_of_the_mean_size": 24.9, "mean_absolute_difference_in_changes_between_members_as_percent_of_their_mean_size": 40.1}}}]}